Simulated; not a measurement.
{"material": "amorphous Si₆₅Sr₁₈Mg₁₇ oxynitride with 10% N", "family": "silicate, aluminate and oxynitride glasses", "design": {"Al": 0, "Mg": 17, "Sr": 18, "La": 0, "Y": 0, "Sc": 0, "Ta": 0, "Ti": 0, "nitrogen": 10}, "nominal_atomic_percent": {"Si": 25.28, "Sr": 7.0, "Mg": 6.61, "O": 55.0, "N": 6.11}, "method": "One small cell of this glass, which a learned potential quenched from the melt. r²SCAN in the DFT code relaxed the atoms without spin, in a cell whose volume the potential had set, and HSE06 was run on the result. A gap lies between a cell's highest filled and lowest empty levels at Γ, so tail and defect states count. The formation energy is from the elements' crystals and O₂ and N₂ molecules, with no correction. The quench is many orders of magnitude faster than any real melt's, and the glass has no hydrogen or pores, so a deposited film may be denser or lighter. This composition may crystallise, unmix or lose nitrogen when it is really melted.", "check_against_measurements": "None of these values has been checked against measurements.", "atoms_in_the_cell": {"Mg": 5, "N": 4, "O": 43, "Si": 19, "Sr": 6}, "shows_crystalline_order": false, "formation_energy_ev_per_atom": -2.817, "r2scan_gap_ev": 3.453, "hse06_gap_ev": 4.386, "relaxation": {"converged": true, "steps": 5, "energy_change_ev": -0.106, "largest_force_left_ev_per_angstrom": 0.051}, "structure_from_the_learned_potential": {"cubic_cell_side_angstrom": 10.232, "positions_angstrom": {"Mg": [[3.845, 1.444, 9.901], [9.309, 5.097, 8.116], [5.325, 7.621, 5.638], [10.144, 5.426, 4.878], [3.483, 5.076, 6.539]], "N": [[3.324, 1.437, 3.871], [9.632, 2.972, 7.98], [1.27, 2.015, 6.058], [7.342, 4.404, 8.162]], "O": [[10.188, 0.043, 10.046], [9.381, 3.711, 5.368], [3.68, 0.705, 6.765], [1.901, 5.774, 4.955], [10.14, 7.496, 1.348], [5.046, 8.214, 0.867], [2.575, 0.128, 0.535], [0.572, 8.062, 8.537], [4.607, 8.49, 7.234], [5.733, 5.935, 6.568], [0.469, 4.844, 1.884], [8.74, 1.241, 6.053], [6.577, 8.076, 4.165], [2.616, 2.198, 8.59], [5.974, 2.217, 4.754], [5.017, 0.154, 8.987], [8.762, 9.671, 7.988], [1.507, 8.09, 6.077], [1.0, 2.235, 1.134], [0.034, 5.541, 9.688], [1.358, 8.0, 3.497], [6.76, 3.68, 1.948], [2.204, 6.481, 0.636], [9.954, 6.259, 6.734], [7.217, 7.111, 1.695], [0.591, 10.045, 2.247], [4.483, 4.646, 8.284], [7.262, 1.036, 1.743], [6.127, 6.534, 9.39], [8.875, 8.614, 3.225], [5.032, 5.532, 1.337], [3.455, 3.393, 5.403], [8.339, 2.854, 0.08], [4.379, 2.995, 0.724], [1.207, 3.177, 3.645], [9.102, 2.768, 2.57], [1.276, 0.09, 7.794], [4.644, 3.885, 3.264], [6.432, 10.209, 6.649], [2.275, 6.175, 7.748], [3.717, 7.714, 4.528], [7.314, 1.578, 8.4], [8.445, 6.09, 3.937]], "Si": [[2.197, 2.416, 4.684], [2.189, 7.339, 4.776], [2.233, 1.322, 7.314], [8.112, 3.008, 8.712], [4.495, 2.585, 4.282], [5.849, 6.811, 0.785], [4.901, 10.045, 7.4], [9.867, 2.559, 6.381], [0.653, 6.124, 0.802], [7.837, 0.587, 7.245], [1.015, 7.068, 7.265], [0.085, 9.608, 8.564], [0.136, 8.509, 2.572], [0.388, 3.272, 2.273], [5.162, 3.954, 1.73], [1.074, 0.604, 0.892], [7.728, 7.362, 3.278], [7.828, 2.522, 1.555], [5.934, 5.347, 8.142]], "Sr": [[3.287, 8.051, 9.329], [7.013, 9.671, 0.006], [7.077, 4.374, 5.081], [7.359, 0.32, 4.087], [3.581, 9.405, 2.751], [2.505, 4.344, 9.609]]}}, "structure_relaxed_by_dft": {"cubic_cell_side_angstrom": 10.232, "positions_angstrom": {"Mg": [[3.863, 1.466, 9.913], [9.29, 5.128, 8.137], [5.314, 7.622, 5.629], [10.13, 5.432, 4.904], [3.461, 5.075, 6.551]], "N": [[3.342, 1.429, 3.842], [9.647, 3.004, 7.979], [1.29, 2.026, 6.055], [7.319, 4.392, 8.146]], "O": [[10.208, 0.038, 10.019], [9.394, 3.7, 5.355], [3.7, 0.707, 6.761], [1.874, 5.772, 4.967], [10.108, 7.463, 1.368], [5.074, 8.221, 0.873], [2.589, 0.135, 0.537], [0.575, 8.058, 8.543], [4.624, 8.506, 7.221], [5.706, 5.934, 6.574], [0.469, 4.814, 1.868], [8.757, 1.249, 6.069], [6.549, 8.121, 4.139], [2.624, 2.186, 8.594], [5.98, 2.206, 4.73], [5.026, 0.165, 8.996], [8.786, 9.666, 7.972], [1.498, 8.088, 6.083], [0.989, 2.211, 1.139], [0.022, 5.546, 9.692], [1.327, 7.979, 3.504], [6.752, 3.684, 1.937], [2.191, 6.485, 0.648], [9.933, 6.265, 6.741], [7.22, 7.088, 1.713], [0.598, 10.017, 2.222], [4.458, 4.678, 8.319], [7.233, 1.045, 1.731], [6.125, 6.55, 9.387], [8.859, 8.635, 3.221], [5.036, 5.535, 1.315], [3.462, 3.387, 5.39], [8.343, 2.871, 0.077], [4.375, 3.004, 0.737], [1.209, 3.153, 3.637], [9.086, 2.733, 2.564], [1.303, 0.082, 7.773], [4.645, 3.9, 3.271], [6.458, 10.212, 6.656], [2.254, 6.174, 7.752], [3.693, 7.722, 4.534], [7.346, 1.563, 8.416], [8.429, 6.122, 3.98]], "Si": [[2.214, 2.402, 4.665], [2.166, 7.336, 4.786], [2.26, 1.319, 7.311], [8.123, 3.009, 8.705], [4.501, 2.589, 4.27], [5.865, 6.81, 0.784], [4.916, 10.055, 7.414], [9.885, 2.574, 6.392], [0.642, 6.115, 0.799], [7.855, 0.589, 7.249], [0.997, 7.064, 7.263], [0.11, 9.606, 8.537], [0.117, 8.497, 2.572], [0.375, 3.252, 2.271], [5.156, 3.967, 1.737], [1.085, 0.596, 0.878], [7.714, 7.378, 3.29], [7.814, 2.538, 1.541], [5.915, 5.342, 8.15]], "Sr": [[3.302, 8.005, 9.319], [7.045, 9.667, 10.231], [7.075, 4.36, 5.142], [7.421, 0.373, 4.084], [3.566, 9.36, 2.718], [2.484, 4.341, 9.621]]}}, "run_times": ["a learned potential's quench at 7 K/ps in LAMMPS, 4 melts to a run, 4 runs (396 to 399 atoms): 3,921 to 5,937 s each on 4 vCPUs (AMD EPYC).", "a learned potential's quench of 6 small cells in LAMMPS (77 atoms): 370 s on 4 vCPUs (AMD EPYC).", "r²SCAN relaxation, 6 runs (75 to 82 atoms): 22 to 45 s each on 16 vCPUs (AMD EPYC, Intel Xeon).", "r²SCAN single point, 6 runs (75 to 82 atoms): 6 to 12 s each on 16 vCPUs (AMD EPYC, Intel Xeon).", "HSE06 single point, 6 runs (75 to 82 atoms): 16 to 22 s each on 16 vCPUs (AMD EPYC, Intel Xeon)."]}